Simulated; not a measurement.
{"property": "energy of slip along a plane", "host": "InAs", "host_structure": "zinc-blende", "slip": "slip by 1/6[1 1 -2] on (1 1 1), in the glide set", "condition": "−2% of biaxial strain", "series": ["The slip by 1/6[1 1 -2] on (1 1 1), in the glide set in zinc-blende InAs, by biaxial strain"], "definition": "It's the generalised stacking-fault energy: the excess over the perfect crystal, for each unit of area, as the crystal above a plane slips on that below. Its highest value is the unstable fault energy, and isn't a dislocation's Peierls barrier. On the straight path the atoms and the cell relax only along the normal. No atom relaxes along the vector, and the plane keeps its smallest cell, so a lower route may exist. The strain lies in the fault's plane, and the crystal is free along the normal.", "method": "r²SCAN in our DFT code, with plane waves and PAW, in a leaning periodic cell of 12 atoms with no vacuum, and one slip plane in its 21 Å. The learned potential PET-MAD mapped 99 shifts, up to 0.9 Å to either side of the straight path, in the unstrained neutral crystal. It found no route over 4% lower, and r²SCAN's top fell by under 2% when it was shaken and freed sideways. The plane waves faded out smoothly about a cutoff of 390 eV, with Gaussian smearing of 0.05 eV, and energies are taken to zero width. It was relaxed on 6×6×1 k-points, and its energy is on 11×11×1. Our DFT code's search for lower electronic states ran on each final structure, and included magnetic ones. HSE06, PBEsol and LDA repeated the highest points and the end as single points on r²SCAN's structures, at 300, 300 and 300 eV. The structures were scaled by 0.996 for PBEsol and 0.986 for LDA, which brings the pure host to that functional's own volume. HSE06 took the coarser mesh, and its energies add r²SCAN's change from that to the finer one. As one of a random few per cent, r²SCAN's single points were repeated in VASP 6.6.1, at 520 eV and from our DFT code's moments, on the coarser mesh and with our DFT code's change to the finer one added. There is no spin–orbit coupling, and no vibration or temperature. Neighbours are listed out to 3.23 Å, or to 1.22 times the nearest one's distance if that is more.", "known_errors": "The energy of slip hasn't been checked against measurements. Cells half as long again moved six curves' tops by 0.3% on average. A search on a wider grid, with about four times the points, found no lower unbroken path for any of 20 curves drawn at random. The effect of strain or of carriers hasn't been checked against measurements.", "doubts": ["Some of these results are doubtful; see the notes after them."], "geometry_r2SCAN": {"vector_in_the_printed_cells_ang": [2.117, 1.222, 0.0], "its_length_ang": 2.444, "gap_between_the_atomic_planes_ang": 0.931}, "straight_path": {"highest_energy_mJ_per_m2": {"r2SCAN": 1117, "HSE06": 1128, "PBEsol": 1098, "LDA": 1162, "r2SCAN in VASP": 1117}, "its_share_of_the_vector": 0.5, "steepest_slope_r2SCAN_GPa": 14.88, "curve_r2SCAN": {"share_of_the_vector": [0.1, 0.2, 0.3, 0.4, 0.5, 0.6, 0.7, 0.8, 0.9, 1.0], "energy_mJ_per_m2": [184, 536, 850, 1048, 1117, 1055, 862, 553, 205], "restoring_stress_GPa": [12.92, 14.55, 10.72, 5.45, 0.15, -5.19, -10.54, -14.37, -12.78, 0.0], "expansion_along_the_normal_ang": [0.04, 0.14, 0.22, 0.27, 0.29, 0.27, 0.21, 0.13, 0.06, 0.01], "gap_on_the_mesh_eV": [0.86, 0.45, 0.18, 0.04, 0.02, 0.06, 0.18, 0.44, 0.83, 1.12], "shortest_distance_across_the_plane_ang": ["As–In 2.53", "As–In 2.49", "As–In 2.48", "As–In 2.48", "As–In 2.48", "As–In 2.48", "As–In 2.48", "As–In 2.49", "As–In 2.53", "As–In 2.62"]}, "at_the_highest_point_r2SCAN": {"on_the_coarser_mesh_mJ_per_m2": 1116, "nearest_inequivalent_atoms": [{"element": "As", "height_ang": -4.18, "neighbours_ang": "3 In at 2.616, 1 In at 2.634", "bader_charge_e": -0.84}, {"element": "In", "height_ang": -3.25, "neighbours_ang": "1 As at 2.604, 3 As at 2.616", "bader_charge_e": 0.88}, {"element": "As", "height_ang": -0.64, "neighbours_ang": "2 In at 2.478, 1 In at 2.604", "bader_charge_e": -0.87}, {"element": "In", "height_ang": 0.64, "neighbours_ang": "2 As at 2.478, 1 As at 2.612", "bader_charge_e": 0.82}, {"element": "As", "height_ang": 3.26, "neighbours_ang": "1 In at 2.612, 3 In at 2.617", "bader_charge_e": -0.84}, {"element": "In", "height_ang": 4.19, "neighbours_ang": "3 As at 2.617, 1 As at 2.631", "bader_charge_e": 0.85}], "cell_ang": [[4.233, 0.0, 0.0], [2.117, 3.666, 0.0], [1.058, 0.611, 21.711]], "atoms_ang": ["In 2.117 1.222 0.423", "As 2.117 1.222 3.056", "In 4.233 2.444 3.992", "As 4.233 2.444 6.626", "In 6.350 3.666 7.559", "As 6.350 3.666 10.163", "In 3.175 1.833 11.452", "As 3.175 1.833 14.063", "In 5.292 3.055 14.999", "As 5.292 3.055 17.630", "In 1.058 0.611 18.566", "As 1.058 0.611 21.198"]}}, "energy_at_the_straight_path's_end_mJ_per_m2": {"r2SCAN in VASP": 28.9}, "perfect_crystal_r2SCAN": {"space_group": "F-43m (216)", "unstrained_cell_to_which_the_indices_refer": {"a_ang": 6.109, "b_ang": 6.109, "c_ang": 6.109, "alpha": 90.0, "beta": 90.0, "gamma": 90.0}, "bulk_modulus_at_fixed_shape_and_sites_GPa": 57, "unstrained_gap_eV": 0.09, "stress_xx_yy_zz_GPa_tension_positive": [-2.6, -2.6, 0.0], "atoms": [{"element": "In", "neighbours_ang": "3 As at 2.615, 1 As at 2.639", "bader_charge_e": 0.85}, {"element": "As", "neighbours_ang": "3 In at 2.615, 1 In at 2.639", "bader_charge_e": -0.85}]}, "notes_on_the_results": {"doubts": ["In HSE06 our DFT code warned of gap_may_close. That is a numerical caution on a cell with little or no gap, and not a finding."]}, "run_times": ["r²SCAN relaxation of the perfect crystal, in our DFT code (2 atoms): 10 s on 8 vCPUs (AMD EPYC).", "a search of paths of slip on the learned potential PET-MAD (8 atoms): 16 s on 16 vCPUs (AMD EPYC).", "r²SCAN single points of the perfect crystal, in our DFT code (12 atoms): 22 s on 8 vCPUs (Intel Xeon).", "r²SCAN relaxations and single points along a slip, in our DFT code, 2 runs (12 atoms): 80 to 784 s each on 16 vCPUs (AMD EPYC 9755, Intel Xeon).", "HSE06 single points on r²SCAN's structures, in our DFT code (12 atoms): 204 s on 16 vCPUs (Intel Xeon).", "PBEsol search for the perfect crystal's volume, in our DFT code (2 atoms): 4 s on 8 vCPUs (AMD EPYC).", "PBEsol single points on r²SCAN's structures, in our DFT code (12 atoms): 34 s on 16 vCPUs (AMD EPYC).", "LDA search for the perfect crystal's volume, in our DFT code (2 atoms): 4 s on 8 vCPUs (AMD EPYC).", "LDA single points on r²SCAN's structures, in our DFT code (12 atoms): 39 s on 16 vCPUs (AMD EPYC)."]}